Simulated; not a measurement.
{"material": "P3₂21 CaIr₂P₂(0001) on P4₂/mnm MgH₂(110)", "family": "junctions of semiconductors and insulators", "design": {"substrate": "MgH2", "film": "CaIr2P2", "fit": 1}, "method": "One abrupt interface between two stoichiometric slabs in vacuum, at 0 K, with the film strained to the substrate. Indices are on the axes of each space group's standard setting. Each crystal was relaxed beforehand in r²SCAN+rVV10 in VASP. The learned potential PET-MAD ranked its faces and endings, and with D3 chose the arrangement, and but for magnetic metals and some other magnets set the film's thinning and inner displacements and each slab's far face, which DFT holds as they are. r²SCAN+rVV10 in our DFT code (PAW, 480 eV, dipole correction) relaxed up to 6 Å on each side of the interface, and the same atoms of each slab alone, for up to three pairs of endings. The values are those of the pair with the highest work of separation less the cost of its two cuts, which is the potential's less what the bare slabs gain in DFT. Band edges are those of the unstrained bulk crystals in HSE06, plus any spin–orbit shift from r²SCAN in VASP, lined up by the atoms' potentials in each slab's middle, and followed to the interface along any field there.", "check_against_measurements": {"summary": "The valence offsets were compared with published measurements on 103 pairs, whatever face was measured, and the conduction offsets on 40, many of them derived from measured gaps. They were 0.91 and 0.93 eV off (root mean square). Half of the valence offsets were within 0.38 eV, but 19 missed by over 1 eV, and the worst by 3.9 eV. Sorted afterwards, those with a face that is said to be made neutral by a partly filled plane, or with a warning of a field, did no better than predicting no change, and those with a gap of over 6 eV were about 1.2 eV off. The work and the dipole are unchecked. About a fifth of the library was added after this comparison: most of its magnets, ordered alloys and semimetals, every crystal of over 24 atoms, and those with Pr, Nd or a noble gas.", "properties": {"valence offset": {"bar": "missed, with a mean error in a change of 0.92 eV, against a bar of 0.35 and 1.76 for predicting no change", "least_change_taken_as_resolved": "0.95 eV"}, "conduction offset": {"bar": "missed, with a mean error in a change of 0.70 eV, against a bar of 0.35 and 1.42 for predicting no change", "least_change_taken_as_resolved": "0.95 eV"}}}, "warnings": ["Nothing tests how far the two crystals would react in time, or whether this interface could be grown. Other faces, endings or oxygen contents can give very different values."], "caution": "Some of these results are doubtful; see the notes after them.", "substrate": {"formula": "MgH2", "space_group": "P4_2/mnm", "lattice_lengths_A": [4.468, 4.468, 2.988], "face": "(110)", "cells_in_the_ending": 1, "outer_planes_before_relaxing": "H, Mg₂H₂ at 1.2 Å, H at 2.5 Å", "on_the_relaxed_bare_face": "each element's outermost atom lies at a depth of 0.0 Å for H and 1.1 Å for Mg", "hse06_gap_eV": 4.88, "r2scan_rvv10_gap_without_spin_orbit_coupling_eV": 4.37, "spin_orbit_coupling_included": false, "bare_ionisation_energy_eV": 7.17, "bare_electron_affinity_eV": 2.29}, "film": {"formula": "CaIr2P2", "space_group": "P3_221", "lattice_lengths_A": [6.59, 6.59, 7.04], "face": "(0001)", "cells_in_the_ending": 2, "outer_planes_before_relaxing": "Ir, P₂ at 0.9 Å, Ca₂Ir₂ at 1.2 Å, P₂ at 1.5 Å", "on_the_relaxed_bare_face": "each element's outermost atom lies at a depth of 0.0 Å for Ir, 0.6 Å for P and 1.0 Å for Ca", "note": "The lattice lengths are the unstrained crystal's, and the bare levels the strained film's.", "hse06_gap_eV": 0.67, "r2scan_rvv10_gap_without_spin_orbit_coupling_eV": 0.55, "spin_orbit_coupling_included": true, "bare_ionisation_energy_eV": 4.44, "bare_electron_affinity_eV": 3.77}, "fit": "2 cells of CaIr₂P₂(0001) on 4 of MgH₂(110), with [2-1-10] along [1-10], in 75.5 Å² and 264 atoms; the film is strained by +4.7% and −4.1% in the plane and +0.1% along its normal", "values": {"valence_offset_eV": 3.55, "conduction_offset_eV": -0.66, "work_of_separation_J_per_m2": 1.43, "shortest_distance_across_A": 1.47, "interface_dipole_eV": 0.82, "alignment": "straddling (type I), with the lower conduction edge in CaIr₂P₂ and the higher valence edge in CaIr₂P₂"}, "standard_errors": {}, "definitions": {"valence_offset_eV": "The film's valence edge less the substrate's.", "conduction_offset_eV": "The film's conduction edge less the substrate's.", "work_of_separation_J_per_m2": "The energy to part the interface into two relaxed slabs, with the film still strained.", "shortest_distance_across_A": "The shortest distance between an atom of the substrate and one of the film.", "interface_dipole_eV": "How far joining raises the film's levels against the substrate's, from where a common vacuum level puts them."}, "search": ["the learned potential PET-MAD, with D3's dispersion, relaxed 32 placings, and has a work of separation of 1.60 J/m² for this one", "MgH₂ ends, before relaxing and in one cell of its face, in H, Mg₂H₂ at 1.2 Å, H at 2.5 Å", "CaIr₂P₂(0001) is made neutral by a partly filled outer plane, and ends, before relaxing and in 2 cells of its face, in Ir, P₂ at 0.9 Å, Ca₂Ir₂ at 1.2 Å, P₂ at 1.5 Å", "CaIr₂P₂ is chiral, and the search may have laid it in either hand"], "other_endings": [], "bonding": "shortest distance across 1.47 Å (P–H, the film's atom first); contacts within 1.17 times their covalent radii and 0.7 Å of both atoms' shortest: P–H 1.3 per nm² at 1.47 Å, Ir–H 5.3 per nm² at 1.66–1.72 Å, P–Mg 2.6 per nm² at 2.61–2.71 Å, Ir–Mg 1.3 per nm² at 2.72 Å", "structure": {"cell_A": [[0.0, 6.318, 0.0], [-11.951, 0.0, 0.0], [0.0, 0.0, 60.48]], "symbols": "H Mg Mg H H H H Mg Mg H H H H Mg Mg H H H H Mg Mg H H H H Mg Mg H H H H Mg Mg H H H H Mg Mg H H H H Mg Mg H H H H Mg Mg H H H H Mg Mg H H H H Mg Mg H H H H Mg Mg H H H H Mg Mg H H H H Mg Mg H H H H Mg Mg H H H H Mg Mg H H H H Mg Mg H H H H Mg Mg H H H H Mg Mg H H H H Mg Mg H H H H Mg Mg H H H H Mg Mg H H H H Mg Mg H H H H Mg Mg H H H Ir P P Ca Ir Ca Ir P P Ir Ir P P Ca Ir Ca Ir P P Ir Ir P P Ca Ir Ca Ir P P Ir Ir P P Ca Ir Ca Ir P P Ir Ir P P Ca Ir Ca Ir P P Ir Ir P P Ca Ir Ca Ir P P Ir Ir P P Ca Ir Ca Ir P P Ir Ir P P Ca Ir Ca Ir P P Ir Ir P P Ca Ir Ca Ir P P Ir Ir P P Ca Ir Ca Ir P P Ir Ir P P Ca Ir Ca Ir P P Ir Ir P P Ca Ir Ca Ir P P Ir", "substrate_atoms": 144, "positions_from_the_learned_potential_A": [[-8.95, 6.31, 7.04], [-8.96, 3.15, 8.49], [-7.46, 6.31, 8.13], [-7.47, 1.96, 8.27], [-7.47, 4.33, 8.25], [-8.96, 6.31, 9.55], [-8.96, 3.16, 10.34], [-8.96, 6.31, 11.47], [-7.47, 3.15, 11.57], [-7.47, 5.07, 11.54], [-7.47, 1.24, 11.53], [-8.96, 3.16, 12.75], [-8.96, 0.0, 13.44], [-8.96, 3.16, 14.68], [-7.47, 0.0, 14.68], [-7.47, 1.93, 14.68], [-7.47, 4.39, 14.68], [-8.96, 0.0, 15.91], [-8.96, 3.16, 16.6], [-8.96, 0.0, 17.83], [-7.47, 3.16, 17.83], [-7.47, 5.08, 17.83], [-7.47, 1.23, 17.83], [-8.96, 3.16, 19.07], [-8.96, 0.0, 19.76], [-8.88, 3.11, 20.89], [-7.48, 6.31, 20.96], [-7.42, 1.9, 20.94], [-7.45, 4.39, 21.0], [-8.9, 0.17, 22.35], [-8.73, 3.09, 22.79], [-8.98, 6.3, 24.41], [-7.44, 3.13, 24.23], [-7.55, 5.04, 24.09], [-7.22, 1.12, 24.64], [-9.2, 2.9, 25.07], [-5.96, 6.31, 7.04], [-5.97, 3.15, 8.49], [-4.47, 6.31, 8.13], [-4.48, 1.96, 8.27], [-4.48, 4.33, 8.25], [-5.97, 6.31, 9.55], [-5.97, 3.16, 10.34], [-5.97, 6.31, 11.47], [-4.48, 3.15, 11.57], [-4.48, 5.07, 11.54], [-4.48, 1.24, 11.53], [-5.98, 3.16, 12.75], [-5.98, 0.0, 13.44], [-5.98, 3.16, 14.68], [-4.48, 0.0, 14.68], [-4.48, 1.93, 14.68], [-4.48, 4.39, 14.68], [-5.98, 0.0, 15.91], [-5.98, 3.16, 16.6], [-5.98, 0.0, 17.83], [-4.48, 3.16, 17.83], [-4.48, 5.08, 17.83], [-4.48, 1.23, 17.83], [-5.98, 3.16, 19.07], [-5.98, 0.0, 19.76], [-5.96, 3.14, 20.98], [-4.47, 6.3, 20.96], [-4.48, 1.91, 21.04], [-4.49, 4.38, 21.05], [-6.01, 6.31, 22.15], [-6.0, 3.08, 23.0], [-5.94, 6.11, 23.95], [-4.47, 3.01, 24.15], [-4.42, 4.96, 24.0], [-4.53, 1.1, 23.99], [-5.74, 5.09, 25.83], [-2.98, 6.31, 7.04], [-2.98, 3.15, 8.49], [-1.48, 6.31, 8.13], [-1.49, 1.96, 8.27], [-1.49, 4.33, 8.25], [-2.99, 6.31, 9.55], [-2.99, 3.16, 10.34], [-2.99, 6.31, 11.47], [-1.49, 3.15, 11.57], [-1.49, 5.07, 11.54], [-1.49, 1.24, 11.53], [-2.99, 3.16, 12.75], [-2.99, 0.0, 13.44], [-2.99, 3.16, 14.68], [-1.49, 0.0, 14.68], [-1.49, 1.93, 14.68], [-1.49, 4.39, 14.68], [-2.99, 0.0, 15.91], [-2.99, 3.16, 16.6], [-2.99, 0.0, 17.83], [-1.49, 3.16, 17.83], [-1.49, 5.08, 17.83], [-1.49, 1.23, 17.83], [-2.99, 3.16, 19.07], [-2.99, 0.0, 19.76], [-3.01, 3.15, 20.96], [-1.51, 6.31, 20.96], [-1.52, 1.91, 21.0], [-1.51, 4.38, 20.97], [-2.96, 6.24, 22.23], [-3.0, 3.1, 22.94], [-3.06, 6.25, 24.15], [-1.49, 2.99, 23.99], [-1.52, 4.94, 24.36], [-1.62, 1.14, 24.11], [-2.85, 3.47, 25.59], [-11.94, 6.31, 7.04], [-11.95, 3.15, 8.49], [-10.45, 6.31, 8.13], [-10.45, 1.96, 8.27], [-10.45, 4.33, 8.25], [-11.95, 6.31, 9.55], [-11.95, 3.16, 10.34], [-11.95, 6.31, 11.47], [-10.46, 3.15, 11.57], [-10.46, 5.07, 11.54], [-10.46, 1.24, 11.53], [0.0, 3.16, 12.75], [0.0, 0.0, 13.44], [0.0, 3.16, 14.68], [-10.46, 0.0, 14.68], [-10.46, 1.93, 14.68], [-10.46, 4.39, 14.68], [0.0, 0.0, 15.91], [0.0, 3.16, 16.6], [0.0, 0.0, 17.83], [-10.46, 3.16, 17.83], [-10.46, 5.08, 17.83], [-10.46, 1.23, 17.83], [0.0, 3.16, 19.07], [0.0, 0.0, 19.76], [-0.05, 3.14, 20.88], [-10.44, 0.01, 21.05], [-10.46, 1.96, 21.09], [-10.42, 4.37, 21.23], [-0.06, 0.04, 22.24], [-0.14, 3.22, 22.75], [-0.09, 6.26, 24.13], [-10.4, 3.47, 23.42], [-10.47, 5.23, 23.85], [-10.6, 1.4, 24.14], [-11.69, 3.24, 25.18], [-5.44, 5.16, 53.44], [-3.76, 3.73, 53.07], [-10.06, 0.82, 53.1], [-2.91, 0.74, 52.62], [-11.84, 5.94, 52.57], [-8.68, 4.12, 52.6], [-5.81, 2.77, 52.53], [-11.69, 3.66, 52.45], [-5.96, 0.52, 52.21], [-1.98, 3.91, 51.65], [-8.27, 0.86, 51.7], [-1.07, 5.75, 50.62], [-7.02, 2.49, 50.58], [-5.02, 4.7, 50.35], [-4.94, 1.37, 50.28], [-11.05, 1.61, 50.32], [-11.01, 4.55, 50.33], [-2.95, 2.64, 50.09], [-9.0, 5.78, 50.12], [-2.01, 0.77, 49.09], [-7.96, 3.93, 49.12], [-4.18, 0.47, 48.33], [-10.15, 3.63, 48.33], [-1.21, 4.05, 47.99], [-4.11, 2.76, 48.01], [-7.18, 0.89, 47.99], [-10.08, 5.92, 48.01], [-0.31, 0.54, 47.67], [-6.28, 3.7, 47.67], [-4.9, 5.32, 46.82], [-10.88, 2.16, 46.82], [-3.52, 3.71, 45.98], [-9.5, 0.55, 45.98], [-2.62, 0.89, 45.64], [-11.67, 5.91, 45.64], [-8.59, 4.05, 45.64], [-5.7, 2.76, 45.64], [-11.6, 3.65, 45.31], [-5.62, 0.49, 45.31], [-1.87, 3.9, 44.53], [-7.85, 0.74, 44.53], [-0.91, 5.77, 43.58], [-6.88, 2.61, 43.58], [-4.9, 4.74, 43.3], [-4.89, 1.42, 43.3], [-10.87, 1.58, 43.3], [-10.86, 4.58, 43.3], [-2.89, 2.62, 43.0], [-8.87, 5.78, 43.0], [-1.97, 0.74, 42.07], [-7.94, 3.9, 42.07], [-4.18, 0.47, 41.28], [-10.15, 3.63, 41.28], [-1.21, 4.05, 40.94], [-4.11, 2.76, 40.96], [-7.18, 0.89, 40.94], [-10.08, 5.92, 40.96], [-0.31, 0.54, 40.62], [-6.28, 3.7, 40.62], [-4.9, 5.32, 39.77], [-10.88, 2.16, 39.77], [-3.52, 3.71, 38.93], [-9.5, 0.55, 38.93], [-2.62, 0.89, 38.59], [-11.67, 5.91, 38.59], [-8.59, 4.05, 38.59], [-5.7, 2.76, 38.59], [-11.6, 3.65, 38.26], [-5.62, 0.49, 38.26], [-1.87, 3.9, 37.48], [-7.85, 0.74, 37.48], [-0.91, 5.77, 36.53], [-6.88, 2.61, 36.53], [-4.9, 4.74, 36.25], [-4.89, 1.42, 36.25], [-10.87, 1.58, 36.25], [-10.86, 4.58, 36.25], [-2.89, 2.62, 35.95], [-8.87, 5.78, 35.95], [-1.97, 0.74, 35.02], [-7.94, 3.9, 35.02], [-4.18, 0.47, 34.23], [-10.15, 3.63, 34.23], [-1.21, 4.05, 33.89], [-4.11, 2.76, 33.91], [-7.18, 0.89, 33.89], [-10.08, 5.92, 33.91], [-0.31, 0.54, 33.57], [-6.28, 3.7, 33.57], [-4.9, 5.32, 32.72], [-10.88, 2.16, 32.72], [-3.52, 3.71, 31.88], [-9.5, 0.55, 31.88], [-2.62, 0.89, 31.54], [-11.67, 5.91, 31.54], [-8.59, 4.05, 31.54], [-5.7, 2.76, 31.54], [-11.59, 3.64, 31.25], [-5.59, 0.48, 31.13], [-1.79, 3.96, 30.49], [-7.83, 0.78, 30.45], [-0.89, 5.85, 29.51], [-6.72, 2.59, 29.41], [-4.74, 4.77, 29.17], [-4.66, 1.45, 29.12], [-10.75, 1.56, 29.24], [-10.88, 4.55, 29.28], [-2.72, 2.68, 28.93], [-8.8, 5.65, 29.01], [-1.9, 0.79, 27.98], [-7.62, 3.99, 27.9], [-4.04, 0.51, 27.01], [-9.88, 3.62, 27.36], [-0.94, 4.1, 27.06], [-3.77, 2.81, 26.84], [-7.17, 0.94, 27.07], [-9.93, 5.9, 27.0], [-0.04, 0.55, 26.63], [-5.87, 3.75, 26.38], [-10.55, 2.13, 25.68]], "relaxed_positions_A": [[-8.95, 6.31, 7.04], [-8.96, 3.15, 8.49], [-7.46, 6.31, 8.13], [-7.47, 1.96, 8.27], [-7.47, 4.33, 8.25], [-8.96, 6.31, 9.55], [-8.96, 3.16, 10.34], [-8.96, 6.31, 11.47], [-7.47, 3.15, 11.57], [-7.47, 5.07, 11.54], [-7.47, 1.24, 11.53], [-8.96, 3.16, 12.75], [-8.96, 0.0, 13.44], [-8.96, 3.16, 14.68], [-7.47, 0.0, 14.68], [-7.47, 1.93, 14.68], [-7.47, 4.39, 14.68], [-8.96, 0.0, 15.91], [-8.96, 3.16, 16.6], [-8.96, 0.0, 17.83], [-7.47, 3.16, 17.83], [-7.47, 5.08, 17.83], [-7.47, 1.23, 17.83], [-8.96, 3.16, 19.07], [-8.96, 0.0, 19.76], [-8.89, 3.1, 20.91], [-7.48, 6.31, 20.98], [-7.42, 1.9, 20.9], [-7.46, 4.38, 20.95], [-8.91, 0.19, 22.33], [-8.76, 3.08, 22.76], [-9.0, 6.35, 24.51], [-7.46, 3.13, 24.26], [-7.62, 5.04, 24.09], [-7.22, 1.1, 24.68], [-9.21, 2.96, 25.02], [-5.96, 6.31, 7.04], [-5.97, 3.15, 8.49], [-4.47, 6.31, 8.13], [-4.48, 1.96, 8.27], [-4.48, 4.33, 8.25], [-5.97, 6.31, 9.55], [-5.97, 3.16, 10.34], [-5.97, 6.31, 11.47], [-4.48, 3.15, 11.57], [-4.48, 5.07, 11.54], [-4.48, 1.24, 11.53], [-5.98, 3.16, 12.75], [-5.98, 0.0, 13.44], [-5.98, 3.16, 14.68], [-4.48, 0.0, 14.68], [-4.48, 1.93, 14.68], [-4.48, 4.39, 14.68], [-5.98, 0.0, 15.91], [-5.98, 3.16, 16.6], [-5.98, 0.0, 17.83], [-4.48, 3.16, 17.83], [-4.48, 5.08, 17.83], [-4.48, 1.23, 17.83], [-5.98, 3.16, 19.07], [-5.98, 0.0, 19.76], [-5.96, 3.15, 21.01], [-4.46, 6.31, 21.05], [-4.49, 1.91, 21.03], [-4.49, 4.38, 21.02], [-6.02, 6.26, 22.18], [-6.0, 3.1, 22.99], [-5.96, 6.06, 24.01], [-4.49, 2.97, 24.26], [-4.43, 4.97, 24.1], [-4.58, 1.08, 23.93], [-5.81, 5.1, 25.99], [-2.98, 6.31, 7.04], [-2.98, 3.15, 8.49], [-1.48, 6.31, 8.13], [-1.49, 1.96, 8.27], [-1.49, 4.33, 8.25], [-2.99, 6.31, 9.55], [-2.99, 3.16, 10.34], [-2.99, 6.31, 11.47], [-1.49, 3.15, 11.57], [-1.49, 5.07, 11.54], [-1.49, 1.24, 11.53], [-2.99, 3.16, 12.75], [-2.99, 0.0, 13.44], [-2.99, 3.16, 14.68], [-1.49, 0.0, 14.68], [-1.49, 1.93, 14.68], [-1.49, 4.39, 14.68], [-2.99, 0.0, 15.91], [-2.99, 3.16, 16.6], [-2.99, 0.0, 17.83], [-1.49, 3.16, 17.83], [-1.49, 5.08, 17.83], [-1.49, 1.23, 17.83], [-2.99, 3.16, 19.07], [-2.99, 0.0, 19.76], [-3.01, 3.16, 21.03], [-1.54, 6.3, 21.04], [-1.54, 1.91, 20.98], [-1.53, 4.38, 20.93], [-2.97, 6.21, 22.3], [-2.98, 3.11, 23.03], [-3.13, 6.3, 24.62], [-1.49, 2.95, 24.19], [-1.47, 4.94, 24.6], [-1.65, 1.09, 24.17], [-3.0, 3.85, 25.88], [-11.94, 6.31, 7.04], [-11.95, 3.15, 8.49], [-10.45, 6.31, 8.13], [-10.45, 1.96, 8.27], [-10.45, 4.33, 8.25], [-11.95, 6.31, 9.55], [-11.95, 3.16, 10.34], [-11.95, 6.31, 11.47], [-10.46, 3.15, 11.57], [-10.46, 5.07, 11.54], [-10.46, 1.24, 11.53], [0.0, 3.16, 12.75], [0.0, 0.0, 13.44], [0.0, 3.16, 14.68], [-10.46, 0.0, 14.68], [-10.46, 1.93, 14.68], [-10.46, 4.39, 14.68], [0.0, 0.0, 15.91], [0.0, 3.16, 16.6], [0.0, 0.0, 17.83], [-10.46, 3.16, 17.83], [-10.46, 5.08, 17.83], [-10.46, 1.23, 17.83], [0.0, 3.16, 19.07], [0.0, 0.0, 19.76], [-0.09, 3.14, 20.91], [-10.46, 0.03, 21.11], [-10.48, 1.97, 21.06], [-10.44, 4.36, 21.24], [-0.08, 0.04, 22.28], [-0.2, 3.25, 22.78], [-0.09, 6.29, 24.25], [-10.42, 3.55, 23.41], [-10.48, 5.31, 23.81], [-10.66, 1.41, 24.11], [-11.68, 3.37, 25.2], [-5.23, 5.24, 53.5], [-3.55, 3.81, 53.13], [-9.84, 0.9, 53.16], [-2.69, 0.81, 52.68], [-11.63, 6.02, 52.63], [-8.46, 4.2, 52.66], [-5.6, 2.85, 52.59], [-11.48, 3.73, 52.51], [-5.75, 0.6, 52.27], [-1.77, 3.99, 51.71], [-8.05, 0.94, 51.76], [-0.86, 5.83, 50.68], [-6.81, 2.57, 50.64], [-4.8, 4.78, 50.41], [-4.73, 1.45, 50.34], [-10.84, 1.68, 50.37], [-10.8, 4.63, 50.39], [-2.74, 2.72, 50.15], [-8.78, 5.86, 50.18], [-1.8, 0.85, 49.15], [-7.74, 4.01, 49.18], [-3.96, 0.55, 48.39], [-9.94, 3.71, 48.39], [-0.99, 4.13, 48.05], [-3.89, 2.83, 48.06], [-6.97, 0.97, 48.05], [-9.86, 5.99, 48.06], [-0.09, 0.62, 47.73], [-6.07, 3.78, 47.73], [-4.69, 5.4, 46.88], [-10.66, 2.24, 46.88], [-3.31, 3.79, 46.04], [-9.28, 0.63, 46.04], [-2.4, 0.97, 45.7], [-11.46, 5.99, 45.7], [-8.37, 4.13, 45.7], [-5.48, 2.83, 45.7], [-11.38, 3.72, 45.37], [-5.41, 0.56, 45.37], [-1.66, 3.97, 44.59], [-7.63, 0.82, 44.59], [-0.69, 5.85, 43.64], [-6.66, 2.69, 43.64], [-4.68, 4.81, 43.36], [-4.67, 1.5, 43.36], [-10.65, 1.65, 43.36], [-10.65, 4.65, 43.36], [-2.67, 2.7, 43.06], [-8.65, 5.86, 43.06], [-1.75, 0.81, 42.13], [-7.72, 3.97, 42.13], [-3.96, 0.55, 41.34], [-9.94, 3.71, 41.34], [-0.99, 4.13, 41.0], [-3.89, 2.83, 41.02], [-6.97, 0.97, 41.0], [-9.86, 5.99, 41.02], [-0.09, 0.62, 40.68], [-6.07, 3.78, 40.68], [-4.69, 5.4, 39.83], [-10.66, 2.24, 39.83], [-3.31, 3.79, 38.99], [-9.28, 0.63, 38.99], [-2.4, 0.97, 38.65], [-11.46, 5.99, 38.65], [-8.37, 4.13, 38.65], [-5.48, 2.83, 38.65], [-11.38, 3.72, 38.32], [-5.41, 0.56, 38.32], [-1.66, 3.97, 37.54], [-7.63, 0.82, 37.54], [-0.69, 5.85, 36.59], [-6.66, 2.69, 36.59], [-4.68, 4.81, 36.31], [-4.67, 1.5, 36.31], [-10.65, 1.65, 36.31], [-10.65, 4.65, 36.31], [-2.67, 2.7, 36.01], [-8.65, 5.86, 36.01], [-1.75, 0.81, 35.08], [-7.72, 3.97, 35.08], [-3.96, 0.55, 34.29], [-9.94, 3.71, 34.29], [-0.99, 4.13, 33.95], [-3.89, 2.83, 33.97], [-6.97, 0.97, 33.95], [-9.86, 5.99, 33.97], [-0.09, 0.62, 33.63], [-6.07, 3.78, 33.63], [-4.69, 5.4, 32.78], [-10.66, 2.24, 32.78], [-3.31, 3.79, 31.94], [-9.28, 0.63, 31.94], [-2.4, 0.97, 31.6], [-11.46, 5.99, 31.6], [-8.37, 4.13, 31.6], [-5.48, 2.83, 31.6], [-11.41, 3.72, 31.32], [-5.41, 0.56, 31.26], [-1.6, 3.97, 30.51], [-7.6, 0.85, 30.49], [-0.74, 5.87, 29.56], [-6.6, 2.73, 29.54], [-4.62, 4.82, 29.19], [-4.61, 1.52, 29.23], [-10.66, 1.65, 29.35], [-10.69, 4.62, 29.28], [-2.67, 2.73, 28.96], [-8.66, 5.83, 29.01], [-1.82, 0.84, 28.03], [-7.66, 4.01, 28.05], [-4.04, 0.48, 27.12], [-9.84, 3.72, 27.27], [-0.95, 4.2, 27.16], [-3.81, 2.8, 26.87], [-7.06, 1.01, 27.14], [-9.94, 6.01, 27.04], [0.03, 0.69, 26.75], [-5.97, 3.7, 26.41], [-10.56, 2.21, 25.63]], "largest_force_eV_per_A": 0.063}, "notes_on_the_results": {"warnings": ["Alone, the slab of CaIr₂P₂ has states deep in its gap, as a face that isn't fully reconstructed does. Its bare levels, the dipole and the work may therefore be far from a real surface's, and so may the line-up where the crystals hardly bond.", "The joined cell has next to no gap in r²SCAN, so the offsets depend on how the states there are filled.", "The joined cell has rearranged, moving an atom of H in MgH₂ by 2.0 Å, and another search could end elsewhere.", "The crystals have begun to react or mix, and the values include that. These atoms have lost at least half of their shortest bonds to their own crystal, and are bonded to the other: 1 H of MgH₂ (from Mg to P)."]}, "run_times": ["structure search with the learned potential PET-MAD and D3 (264 atoms): 525 s on 16 vCPUs (AMD EPYC).", "r²SCAN+rVV10 potentials and edges of a bulk crystal in our DFT code, 2 runs (6 to 15 atoms): 4 to 7 s each on 16 vCPUs (AMD EPYC).", "HSE06 band edges of a bulk crystal in our DFT code (6 atoms): 4 s on 16 vCPUs (AMD EPYC).", "HSE06 band edges of a bulk crystal in our DFT code (15 atoms): 17 s on 60 vCPUs (AMD EPYC).", "r²SCAN+rVV10 relaxation of a slab in our DFT code, 3 runs (120 to 264 atoms): 26 to 1,874 s each on 16 vCPUs (AMD EPYC).", "r²SCAN+rVV10 single point of a slab in our DFT code, 3 runs (120 to 264 atoms): 61 to 298 s each on 16 vCPUs (AMD EPYC, Intel Xeon)."]}